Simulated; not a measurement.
{"formula": "Bi2O2(SeO4)", "space_group": "Ccce", "property": "Bader charges", "method": {"name": "r²SCAN, with Bader's analysis of the density", "program": "our DFT code", "known_error": "In our tests on over 100 crystals, our DFT code's and VASP's mean charges of an element differed by 0.01 e in the median, and by about 0.3 e at most, in perchlorates, where our DFT code's match a calculation with all the electrons."}, "notes": ["Sites are numbered by element in the order of the structure's list, and are given only where an element's atoms differ by 0.05 e or more.", "A Bader charge is not an oxidation state: in a salt it's usually smaller, and in an alloy it also counts how the atoms share the space.", "Our own script averages the atoms' charges, and gives any maximum of the density on a bond between two like atoms of a non-metal or metalloid to those atoms.", "The values leave out spin–orbit coupling.", "The remaining notes are on the crystal's structure and ground state.", "With spin–orbit coupling a gap in r²SCAN is usually too narrow, so it needn't be nearer the real one than the gap without."], "structure": {"origin_choice": 2, "cell": {"a": 5.727, "b": 15.22, "c": 5.746}, "sites": [["Bi", "8f", 0, 0.5788, 0.25], ["Se", "4a", 0, 0.25, 0.25], ["O", "8h", 0.25, 0, 0.0115], ["O", "16i", 0.1569, 0.1803, 0.4063]], "relaxed_in": "r²SCAN", "starting_structure": "a guess, made by putting other elements into another crystal's structure, and relaxing or resizing it with learned potentials"}, "values": {"mean_charges_e": {"Bi": 2.05, "Se": 2.96, "O": -1.18}, "charges_of_unlike_sites_e": {"O1": -1.25, "O2": -1.14}, "mean_basin_volumes_Å3": {"Bi": 17.6, "Se": 7.6, "O": 13.7}}, "ground_state": {"method": "r²SCAN", "program": "our DFT code", "energy_above_hull_meV_per_atom": 8, "magnetic_order": "none"}, "notes_on_the_results": {"notes": ["The remaining notes are on the crystal's structure and ground state.", "Without spin–orbit coupling, a wide gap in r²SCAN of an oxide of Bi is typically within about 10% of the measured edge of absorption."]}, "run_times": {"this_property": ["Our DFT code, r²SCAN single point with Bader charges (18 atoms, 160 k-points): 14 s on 4 vCPUs (AMD EPYC)."]}}